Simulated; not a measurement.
{"material": "amorphous Si₇₉Sc₁₃Al₈ oxynitride with 26% N", "family": "silicate, aluminate and oxynitride glasses", "design": {"Al": 8, "Mg": 0, "Sr": 0, "La": 0, "Y": 0, "Sc": 13, "Ta": 0, "Ti": 0, "nitrogen": 26}, "nominal_atomic_percent": {"Si": 29.51, "Sc": 4.86, "Al": 2.99, "O": 46.36, "N": 16.29}, "method": "One small cell of this glass, which a learned potential quenched from the melt. r²SCAN in the DFT code relaxed the atoms without spin, in a cell whose volume the potential had set, and HSE06 was run on the result. A gap lies between a cell's highest filled and lowest empty levels at Γ, so tail and defect states count. The formation energy is from the elements' crystals and O₂ and N₂ molecules, with no correction. The quench is many orders of magnitude faster than any real melt's, and the glass has no hydrogen or pores, so a deposited film may be denser or lighter. This composition may crystallise, unmix or lose nitrogen when it is really melted.", "check_against_measurements": "None of these values has been checked against measurements.", "atoms_in_the_cell": {"Al": 3, "N": 13, "O": 37, "Sc": 4, "Si": 23}, "shows_crystalline_order": false, "formation_energy_ev_per_atom": -2.457, "r2scan_gap_ev": 3.362, "hse06_gap_ev": 4.583, "relaxation": {"converged": true, "steps": 7, "energy_change_ev": -0.102, "largest_force_left_ev_per_angstrom": 0.037}, "structure_from_the_learned_potential": {"cubic_cell_side_angstrom": 10.129, "positions_angstrom": {"Al": [[6.674, 2.956, 5.792], [1.346, 4.274, 8.5], [1.458, 1.169, 9.522]], "N": [[4.82, 9.742, 7.932], [2.028, 8.737, 7.419], [8.038, 6.705, 9.196], [1.041, 0.87, 1.258], [1.454, 6.113, 9.169], [2.364, 3.632, 7.036], [3.035, 0.231, 9.982], [8.678, 6.337, 5.997], [7.648, 8.229, 1.829], [5.657, 1.211, 0.224], [9.763, 8.104, 7.832], [5.894, 5.164, 0.32], [8.562, 5.189, 3.307]], "O": [[0.781, 5.924, 1.73], [2.9, 2.823, 1.94], [5.066, 2.755, 6.365], [4.106, 2.346, 8.758], [0.23, 3.425, 2.175], [8.284, 1.809, 9.312], [8.089, 0.774, 1.6], [0.427, 0.728, 8.24], [3.005, 1.085, 6.823], [5.073, 3.6, 2.779], [6.71, 7.066, 4.112], [4.963, 7.44, 9.298], [8.081, 2.351, 6.727], [1.236, 6.224, 6.702], [0.641, 7.252, 4.395], [7.035, 9.108, 9.427], [6.742, 4.577, 5.061], [5.532, 9.287, 3.422], [7.403, 4.135, 8.553], [5.146, 7.302, 1.876], [6.817, 7.894, 7.202], [4.162, 1.386, 3.863], [7.369, 2.117, 4.336], [10.118, 9.868, 5.83], [9.894, 3.727, 8.069], [2.84, 9.562, 2.814], [0.551, 4.623, 5.001], [1.886, 8.156, 0.969], [0.825, 2.144, 5.038], [1.512, 2.981, 9.907], [3.344, 5.91, 0.803], [9.468, 8.915, 0.488], [8.734, 4.837, 0.684], [9.606, 9.786, 3.32], [3.574, 9.28, 5.261], [2.92, 3.663, 4.448], [7.034, 2.999, 1.19]], "Sc": [[5.029, 3.279, 0.661], [7.115, 3.626, 3.061], [1.081, 9.067, 4.263], [9.195, 1.376, 4.971]], "Si": [[0.205, 6.12, 5.457], [3.76, 2.876, 3.356], [1.188, 7.257, 7.938], [4.479, 0.749, 9.29], [4.861, 6.47, 0.503], [1.346, 2.54, 1.42], [7.277, 1.556, 0.451], [4.124, 9.918, 3.832], [1.83, 6.551, 0.643], [9.645, 4.937, 2.036], [8.312, 7.217, 7.491], [0.441, 9.532, 7.357], [6.296, 7.952, 2.807], [8.065, 8.108, 0.109], [3.409, 9.646, 6.905], [5.889, 8.493, 8.429], [3.677, 2.558, 7.159], [7.483, 5.193, 9.816], [7.695, 5.86, 4.625], [2.243, 9.736, 1.209], [8.833, 9.523, 1.917], [1.63, 3.495, 5.464], [8.507, 2.974, 8.192]]}}, "structure_relaxed_by_dft": {"cubic_cell_side_angstrom": 10.129, "positions_angstrom": {"Al": [[6.667, 2.988, 5.81], [1.325, 4.296, 8.503], [1.464, 1.166, 9.51]], "N": [[4.827, 9.737, 7.917], [2.037, 8.739, 7.435], [8.005, 6.717, 9.171], [1.029, 0.857, 1.228], [1.431, 6.126, 9.191], [2.346, 3.618, 7.056], [3.049, 0.24, 9.979], [8.687, 6.333, 5.989], [7.654, 8.222, 1.814], [5.683, 1.223, 0.208], [9.77, 8.102, 7.808], [5.912, 5.18, 0.342], [8.547, 5.18, 3.293]], "O": [[0.794, 5.923, 1.742], [2.865, 2.768, 1.959], [5.059, 2.759, 6.372], [4.097, 2.337, 8.758], [0.21, 3.428, 2.15], [8.318, 1.829, 9.346], [8.097, 0.766, 1.618], [0.437, 0.728, 8.215], [3.003, 1.083, 6.806], [5.045, 3.583, 2.779], [6.704, 7.054, 4.094], [4.986, 7.432, 9.283], [8.067, 2.367, 6.755], [1.247, 6.217, 6.718], [0.664, 7.252, 4.404], [7.035, 9.123, 9.424], [6.74, 4.593, 5.058], [5.539, 9.279, 3.431], [7.379, 4.127, 8.568], [5.142, 7.344, 1.847], [6.822, 7.914, 7.172], [4.18, 1.371, 3.875], [7.384, 2.136, 4.37], [0.007, 9.859, 5.817], [9.878, 3.749, 8.067], [2.833, 9.575, 2.819], [0.574, 4.637, 4.996], [1.893, 8.17, 0.966], [0.767, 2.166, 5.09], [1.504, 2.974, 9.907], [3.351, 5.924, 0.795], [9.452, 8.918, 0.439], [8.756, 4.861, 0.654], [9.641, 9.721, 3.284], [3.541, 9.269, 5.249], [2.906, 3.597, 4.468], [7.046, 3.0, 1.196]], "Sc": [[5.06, 3.28, 0.658], [7.088, 3.61, 3.078], [1.09, 9.056, 4.265], [9.162, 1.389, 5.082]], "Si": [[0.223, 6.128, 5.474], [3.737, 2.844, 3.351], [1.193, 7.256, 7.949], [4.496, 0.746, 9.285], [4.867, 6.478, 0.498], [1.32, 2.525, 1.412], [7.297, 1.556, 0.465], [4.122, 9.901, 3.831], [1.832, 6.561, 0.658], [9.637, 4.946, 2.021], [8.306, 7.22, 7.475], [0.461, 9.523, 7.347], [6.296, 7.947, 2.798], [8.055, 8.104, 0.093], [3.415, 9.645, 6.9], [5.903, 8.492, 8.421], [3.674, 2.558, 7.168], [7.483, 5.203, 9.808], [7.7, 5.859, 4.615], [2.256, 9.751, 1.208], [8.857, 9.505, 1.885], [1.62, 3.499, 5.483], [8.501, 2.989, 8.221]]}}, "run_times": ["a learned potential's quench at 7 K/ps in LAMMPS, 4 melts to a run, 4 runs (399 to 404 atoms): 3,518 to 4,807 s each on 4 vCPUs (AMD EPYC).", "a learned potential's quench of 6 small cells in LAMMPS (80 atoms): 200 s on 4 vCPUs (AMD EPYC).", "r²SCAN relaxation, 6 runs (78 to 83 atoms): 14 to 68 s each on 16 vCPUs (AMD EPYC, Intel Xeon).", "r²SCAN single point, 6 runs (78 to 83 atoms): 6 to 7 s each on 16 vCPUs (AMD EPYC, Intel Xeon).", "HSE06 single point, 6 runs (78 to 83 atoms): 12 to 26 s each on 16 vCPUs (AMD EPYC, Intel Xeon)."]}